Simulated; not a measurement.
{"material": "amorphous Sr₄₉Si₄₃La₈ oxide", "family": "silicate, aluminate and oxynitride glasses", "design": {"Al": 0, "Mg": 0, "Sr": 49, "La": 8, "Y": 0, "Sc": 0, "Ta": 0, "Ti": 0, "nitrogen": 0}, "nominal_atomic_percent": {"Sr": 19.84, "Si": 17.41, "La": 3.24, "O": 59.51}, "method": "One small cell of this glass, which a learned potential quenched from the melt. r²SCAN in the DFT code relaxed the atoms without spin, in a cell whose volume the potential had set, and HSE06 was run on the result. A gap lies between a cell's highest filled and lowest empty levels at Γ, so tail and defect states count. The formation energy is from the elements' crystals and O₂ and N₂ molecules, with no correction. The quench is many orders of magnitude faster than any real melt's, and the glass has no hydrogen or pores, so a deposited film may be denser or lighter. This composition may crystallise or unmix when it is really melted.", "check_against_measurements": "None of these values has been checked against measurements.", "atoms_in_the_cell": {"La": 2, "O": 47, "Si": 14, "Sr": 16}, "shows_crystalline_order": false, "formation_energy_ev_per_atom": -3.214, "r2scan_gap_ev": 4.27, "hse06_gap_ev": 5.316, "relaxation": {"converged": true, "steps": 6, "energy_change_ev": -0.091, "largest_force_left_ev_per_angstrom": 0.065}, "structure_from_the_learned_potential": {"cubic_cell_side_angstrom": 10.675, "positions_angstrom": {"La": [[3.838, 8.603, 6.693], [4.478, 6.808, 3.15]], "O": [[10.343, 3.007, 3.516], [1.071, 8.711, 1.798], [7.266, 6.298, 7.378], [9.284, 8.382, 0.935], [0.821, 5.281, 5.558], [3.457, 2.867, 0.882], [6.913, 2.411, 7.04], [3.647, 4.719, 9.612], [8.731, 5.01, 4.702], [3.722, 1.369, 6.534], [5.591, 5.057, 3.08], [2.889, 6.821, 5.21], [2.77, 3.418, 5.231], [9.41, 3.27, 7.604], [9.703, 8.051, 8.23], [3.0, 1.16, 3.895], [3.55, 10.517, 8.533], [2.866, 2.424, 8.901], [1.99, 5.719, 3.011], [5.617, 7.082, 5.501], [3.613, 6.838, 0.592], [10.32, 9.946, 3.766], [1.465, 8.592, 7.355], [10.591, 0.074, 0.497], [5.842, 9.7, 0.136], [8.982, 5.432, 10.248], [0.453, 7.508, 4.139], [1.223, 1.039, 7.49], [5.406, 2.638, 9.851], [0.888, 8.498, 10.039], [5.936, 5.978, 10.14], [6.747, 0.311, 2.399], [4.237, 10.014, 2.19], [5.178, 2.404, 4.509], [0.26, 3.849, 0.577], [8.439, 2.925, 0.41], [2.33, 9.329, 3.931], [8.129, 8.154, 5.564], [4.68, 9.956, 4.808], [6.287, 8.298, 2.396], [3.915, 7.125, 8.662], [7.77, 2.861, 3.478], [6.265, 8.862, 7.395], [9.047, 4.908, 2.159], [9.021, 1.263, 5.818], [0.977, 6.262, 8.605], [8.599, 0.82, 8.372]], "Si": [[8.48, 1.956, 7.2], [2.782, 1.11, 7.874], [9.345, 4.27, 0.636], [0.61, 7.842, 8.506], [1.528, 6.252, 4.487], [6.857, 7.619, 6.459], [4.372, 6.212, 9.949], [8.992, 3.928, 3.523], [3.877, 3.114, 10.039], [5.916, 9.747, 1.762], [3.606, 10.313, 3.688], [0.828, 8.944, 3.417], [10.635, 9.161, 0.61], [3.717, 2.148, 5.08]], "Sr": [[7.171, 4.168, 9.073], [6.407, 4.425, 5.265], [0.413, 2.748, 5.777], [6.135, 0.452, 8.808], [3.341, 9.197, 10.56], [9.967, 9.747, 6.428], [1.887, 3.317, 2.59], [2.709, 5.237, 7.233], [6.759, 0.656, 4.899], [10.55, 1.894, 9.57], [1.228, 6.105, 0.46], [9.593, 5.829, 6.956], [5.916, 2.918, 1.925], [9.157, 1.008, 2.336], [7.699, 7.651, 9.783], [8.447, 7.321, 3.239]]}}, "structure_relaxed_by_dft": {"cubic_cell_side_angstrom": 10.675, "positions_angstrom": {"La": [[3.872, 8.569, 6.695], [4.484, 6.835, 3.129]], "O": [[10.317, 3.017, 3.476], [1.103, 8.708, 1.812], [7.225, 6.24, 7.401], [9.321, 8.365, 0.934], [0.807, 5.291, 5.563], [3.45, 2.916, 0.871], [6.918, 2.395, 7.027], [3.659, 4.726, 9.588], [8.717, 4.99, 4.695], [3.742, 1.404, 6.532], [5.606, 5.097, 3.08], [2.898, 6.801, 5.229], [2.715, 3.421, 5.223], [9.405, 3.248, 7.589], [9.713, 8.039, 8.243], [2.981, 1.166, 3.906], [3.571, 10.529, 8.52], [2.858, 2.423, 8.898], [1.976, 5.707, 3.024], [5.63, 7.076, 5.498], [3.616, 6.844, 0.587], [10.352, 9.976, 3.749], [1.488, 8.566, 7.384], [10.623, 0.076, 0.505], [5.831, 9.691, 0.146], [8.98, 5.415, 10.22], [0.472, 7.524, 4.156], [1.235, 1.041, 7.469], [5.395, 2.636, 9.824], [0.91, 8.492, 10.049], [5.934, 5.953, 10.194], [6.743, 0.356, 2.356], [4.235, 10.035, 2.203], [5.142, 2.457, 4.5], [0.246, 3.85, 0.59], [8.441, 2.917, 0.392], [2.34, 9.334, 3.957], [8.18, 8.035, 5.621], [4.69, 9.981, 4.815], [6.32, 8.35, 2.431], [3.967, 7.124, 8.656], [7.745, 2.857, 3.477], [6.285, 8.83, 7.4], [9.003, 4.901, 2.14], [9.017, 1.241, 5.824], [0.96, 6.251, 8.652], [8.595, 0.825, 8.387]], "Si": [[8.473, 1.937, 7.199], [2.793, 1.113, 7.858], [9.33, 4.265, 0.619], [0.614, 7.831, 8.52], [1.537, 6.251, 4.497], [6.862, 7.573, 6.479], [4.384, 6.214, 9.956], [8.962, 3.926, 3.505], [3.873, 3.123, 10.023], [5.92, 9.768, 1.766], [3.609, 10.326, 3.703], [0.843, 8.951, 3.425], [10.67, 9.156, 0.621], [3.691, 2.171, 5.079]], "Sr": [[7.157, 4.173, 9.05], [6.398, 4.449, 5.27], [0.369, 2.73, 5.748], [6.155, 0.438, 8.803], [3.345, 9.213, 10.557], [9.974, 9.719, 6.441], [1.876, 3.315, 2.582], [2.656, 5.243, 7.266], [6.75, 0.736, 4.86], [10.544, 1.893, 9.544], [1.21, 6.109, 0.498], [9.561, 5.833, 6.944], [5.918, 2.973, 1.882], [9.151, 1.028, 2.282], [7.715, 7.609, 9.802], [8.429, 7.272, 3.261]]}}, "run_times": ["a learned potential's quench at 7 K/ps in LAMMPS, 4 melts to a run, 4 runs (398 to 400 atoms): 2,360 to 2,585 s each on 4 vCPUs (AMD EPYC, Intel Xeon).", "a learned potential's quench of 6 small cells in LAMMPS (79 atoms): 148 s on 4 vCPUs (AMD EPYC).", "r²SCAN relaxation, 6 runs (79 atoms): 24 to 88 s each on 16 vCPUs (AMD EPYC, Intel Xeon).", "r²SCAN single point, 6 runs (79 atoms): 7 to 20 s each on 16 vCPUs (AMD EPYC, Intel Xeon).", "HSE06 single point, 6 runs (79 atoms): 15 to 35 s each on 16 vCPUs (AMD EPYC, Intel Xeon)."]}